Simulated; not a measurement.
{"formula": "CePa9O20", "space_group": "P-1", "property": "plasma frequency and Fermi velocity", "method": {"name": "r²SCAN", "program": "The DFT code and BoltzTraP2 26.3.1", "known_error": "In our tests on 28 metals, its plasma frequencies missed the measured ones by 13% in the median and were mostly too high, most of all in the magnets Fe and FeSn, at 1.7 and 2.6 times the measured."}, "notes": ["BoltzTraP2 interpolated the bands from 758 irreducible k-points. The sums over the Fermi surface are at 300 K, without spin–orbit coupling. The plasma frequency is Drude's, unscreened. All electrons are taken to have one mean free path λ, which isn't calculated. Correlations that make electrons heavier are left out.", "In reality an actinide's 5f bands are much changed by spin–orbit coupling and by correlation, which are left out, so these figures are only a rough guide wherever those bands reach the Fermi level.", "These are the figures of the magnetic order that is given, and can change much with that order.", "Where Ce's 4f states lie at the Fermi level, their correlation can make the real velocity and plasma frequency far lower.", "The remaining notes are on the crystal's structure and ground state.", "Few compounds of Pa have been made, so a missing competing phase is likelier than usual.", "r²SCAN leaves the 4f electron of trivalent Ce at the Fermi level, which can make an insulator a metal. A partly filled 4f shell has several states in r²SCAN, and a calculation can end in one that is up to 0.1 eV per atom above the lowest.", "A partly filled 5f shell has several states in r²SCAN, and a calculation can end in one that is up to 0.1 eV per atom above the lowest, with another gap and another ranking of the magnetic orders.", "r²SCAN can give a metal moments that are too large, or that the real one lacks, and can choose the wrong order."], "caution": "Some of these results are doubtful; see the notes after them.", "values": {"plasma_frequency_eV": 0.27, "rms_fermi_velocity_1e5_m_per_s": 0.61, "resistivity_times_mean_free_path_1e-16_ohm_m2": 456, "lowest_plasma_frequency_eV": 0.14, "highest_plasma_frequency_eV": 0.38, "resistivity_times_mean_free_path_along_best_axis_1e-16_ohm_m2": 251, "resistivity_times_mean_free_path_along_worst_axis_1e-16_ohm_m2": null, "spin_polarisation_of_current_percent": 97}, "structure": {"cell": {"a": 6.713, "b": 7.762, "c": 8.675, "alpha": 103.13, "beta": 97.47, "gamma": 106.71}, "sites": [["Ce", "1a", 0, 0, 0], ["Pa", "1c", 0, 0.5, 0], ["Pa", "2i", 0.2004, 0.3996, 0.3995], ["Pa", "2i", 0.2004, 0.9006, 0.4004], ["Pa", "2i", 0.3994, 0.3, 0.801], ["Pa", "2i", 0.4, 0.8003, 0.8003], ["O", "2i", 0.051, 0.2349, 0.8456], ["O", "2i", 0.0528, 0.7124, 0.8428], ["O", "2i", 0.1472, 0.1739, 0.5501], ["O", "2i", 0.1512, 0.6749, 0.5438], ["O", "2i", 0.2578, 0.6265, 0.2487], ["O", "2i", 0.2598, 0.1294, 0.2593], ["O", "2i", 0.3531, 0.5745, 0.9504], ["O", "2i", 0.36, 0.0791, 0.9457], ["O", "2i", 0.4476, 0.0266, 0.6476], ["O", "2i", 0.4445, 0.5202, 0.6494]], "relaxed_in": "r²SCAN", "starting_structure": "a guess, made by putting other elements into another crystal's structure, and relaxing or resizing it with learned potentials"}, "ground_state": {"method": "r²SCAN", "program": "dft", "energy_above_hull_meV_per_atom": 0, "magnetic_order": "ferrimagnetic", "kind_of_order_is_decided_in_this_method": false}, "notes_on_the_results": {"notes": ["The plasma frequency is 0.38 eV at 8° from a, 0.23 at 14° from [111] and 0.14 at 5° from [01−1], with a root mean square of 0.27.", "The resistivity times λ is 251 × 10⁻¹⁶ Ω m² at 10° from a, 546 at 11° from [111] and 1300 at 5° from [01−1], with a harmonic mean of 456. A product of over 999 isn't given as a value, since it is only rough, and the k-mesh's noise can make it far too low.", "The mean plasma frequency is 0.27 eV for the majority spin and 0.03 eV for the minority spin, which add in squares. In these sums the two spins have 0.10 and 0.00 states per eV and atom. With one relaxation time, the current's spin polarisation is 97%, in favour of the majority spin.", "A plasma frequency under 0.2 eV may be mostly the k-mesh's noise.", "In this method it has few carriers, whose number rests on a slight overlap of the bands, so these figures are only rough.", "The remaining notes are on the crystal's structure and ground state.", "The ground state's moments on protactinium are the spins alone, without the orbital moments that spin–orbit coupling brings. The real moments on protactinium, and their order, may be quite different, or they may vanish.", "The magnetic order is undecided, since the lowest states are too close to rank with confidence.", "In its magnetic order, a distortion shifts atoms by up to 0.02 Å, which is averaged out in the structure that is given.", "r²SCAN puts the filled 5f levels of protactinium too high and the empty ones too low, which can close a gap, and then makes its magnetic order unreliable. Such salts are usually insulators, so the real crystal may well have a gap.", "Spin–orbit coupling takes the ground state's density of states at the Fermi level from 0.16 to 0.93 per eV per atom. So large a change may come from a sharp peak, and is then unreliable."]}, "run_times": {"this_property": ["r²SCAN single point with band energies, 5 runs (30 atoms, 480 k-points, spin-polarised): from 20 min (bands at 282 k-points) to 33 min (bands at 320 k-points) on 16 vCPUs (Intel Xeon), summing to 2.3 h.", "BoltzTraP2, band interpolation and Boltzmann transport, 3 runs (30 atoms, 26 bands): from 4 s (106 irreducible k-points) to 8 s (282 irreducible k-points) on 4 vCPUs, summing to 18 s.", "Together these used 37 vCPU-hours."]}}